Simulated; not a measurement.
{"formula": "BiInS", "space_group": "Pnma", "property": "band gap", "method": {"name": "HSE06, without phonons or spin–orbit coupling, but for the values that name the coupling", "program": "dft", "known_error": "In our tests on 56 compounds of Tl, Pb or Bi, HSE06 without spin–orbit coupling missed the measured gap by 0.5 eV on average, and was usually too wide."}, "notes": ["HSE06's band edges were sought on its k-mesh, at points where the ground state's bands lie at or near their edges, and where its own levels pointed to a narrower gap. So a place that symmetry doesn't fix is usually taken from those bands, and is only rough.", "The change that spin–orbit coupling makes to the gap is from HSE06 made self-consistent with it.", "The gap with the coupling is the one to compare with measurement.", "In our tests on 16 gaps under 4 eV, HSE06 with the coupling was 0.2 eV narrower than measured on average, and it can be 1 eV narrower in an ionic crystal.", "Coordinates of k are in the reciprocal axes of the conventional cell.", "The remaining notes are on the crystal's structure and ground state.", "The ground state's two gaps alone don't show whether spin–orbit coupling has inverted the bands."], "caution": "The crystal's structure or ground state is in some doubt; see the notes after the results.", "structure": {"cell": {"a": 17.024, "b": 4.121, "c": 4.923}, "sites": [["Bi", "4c", 0.0358, 0.25, 0.1834], ["In", "4c", 0.1755, 0.25, 0.856], ["S", "4c", 0.314, 0.25, 0.043]], "relaxed_in": "r²SCAN+rVV10", "starting_structure": "a guess, made by putting other elements into another crystal's structure, and relaxing or resizing it with learned potentials"}, "values": {"band_gap_eV": 1.02, "gap_type": "indirect", "valence_top_at": "zone-boundary point k = (0.5, 0, 0.5)", "conduction_bottom_at": "near k = (0, 0, 0.2)", "least_direct_gap_eV": 1.29, "least_direct_gap_at": "near k = (0, 0, 0.2)", "band_gap_with_spin_orbit_eV": 0.56, "least_direct_gap_with_spin_orbit_eV": 0.71}, "ground_state": {"method": "r²SCAN+rVV10", "program": "dft", "energy_above_hull_meV_per_atom": 0, "band_gap_eV": 0.84, "band_gap_with_spin_orbit_eV": 0.46, "magnetic_order": "none"}, "notes_on_the_results": {"notes": ["The remaining notes are on the crystal's structure and ground state.", "Learned potentials relaxed some other structures of this formula and put them higher, and DFT didn't calculate them, so one may still be lower."]}, "run_times": {"this_property": ["HSE06 single point with band energies, 3 runs (12 atoms): from 18 s (12 k-points, bands at 5 k-points) to 34 s (50 k-points, bands at 4 k-points) on 16 vCPUs (AMD EPYC), summing to 79 s.", "HSE06+SOC single point with band energies (12 atoms, 30 k-points, bands at 3 k-points): 2.5 min on 32 vCPUs (AMD EPYC).", "Together these used 1.7 vCPU-hours."]}}